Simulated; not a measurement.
{"formula": "Sb2O2(SO4)", "space_group": "P2_12_12", "property": "Bader charges", "method": {"name": "r²SCAN+rVV10, with Bader's analysis of the density", "program": "our DFT code", "known_error": "In our tests on over 100 crystals, our DFT code's and VASP's mean charges of an element differed by 0.01 e in the median, and by about 0.3 e at most, in perchlorates, where our DFT code's match a calculation with all the electrons."}, "notes": ["Sites are numbered by element in the order of the structure's list, and are given only where an element's atoms differ by 0.05 e or more.", "A Bader charge is not an oxidation state: in a salt it's usually smaller, and in an alloy it also counts how the atoms share the space.", "Our own script averages the atoms' charges, and gives any maximum of the density on a bond between two like atoms of a non-metal or metalloid to those atoms.", "The values leave out spin–orbit coupling.", "The remaining notes are on the crystal's structure and ground state.", "The gap in r²SCAN+rVV10 is typically 20 to 30% too narrow, by our tests.", "With spin–orbit coupling a gap in r²SCAN+rVV10 is usually too narrow, so it needn't be nearer the real one than the gap without."], "structure": {"cell": {"a": 4.993, "b": 10.84, "c": 4.956}, "sites": [["Sb", "4c", 0.1338, 0.3143, 0.2059], ["S", "2a", 0, 0, 0.191], ["O", "4c", 0.0073, 0.7497, 0.8648], ["O", "4c", 0.0433, 0.1089, 0.3636], ["O", "4c", 0.239, 0.9824, 0.0154]], "relaxed_in": "r²SCAN+rVV10", "starting_structure": "a guess, made by putting other elements into another crystal's structure, and relaxing or resizing it with learned potentials"}, "values": {"mean_charges_e": {"Sb": 2.05, "S": 4.08, "O": -1.36}, "charges_of_unlike_sites_e": {"O1": -1.27, "O2": -1.41, "O3": -1.4}, "mean_basin_volumes_Å3": {"Sb": 20.6, "S": 3.5, "O": 14.9}}, "ground_state": {"method": "r²SCAN+rVV10", "program": "our DFT code", "energy_above_hull_meV_per_atom": 0, "magnetic_order": "none"}, "run_times": {"this_property": ["Our DFT code, r²SCAN+rVV10 single point with Bader charges (18 atoms, 168 k-points): 18 s on 16 vCPUs (AMD EPYC)."]}}